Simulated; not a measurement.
{"material": "Imma MgB₇(011) on I4₁/amd YPO₄(100)", "family": "junctions of semiconductors and insulators", "design": {"substrate": "YPO4", "film": "MgB7", "fit": 1}, "method": "One abrupt interface between two stoichiometric slabs in vacuum, at 0 K, with the film strained to the substrate. Indices are on the axes of each space group's standard setting. Each crystal was relaxed beforehand in r²SCAN+rVV10 in VASP. The learned potential PET-MAD ranked its faces and endings, and with D3 chose the arrangement, and but for magnetic metals and some other magnets set the film's thinning and inner displacements and each slab's far face, which DFT holds as they are. r²SCAN+rVV10 in our DFT code (PAW, 480 eV, dipole correction) relaxed up to 6 Å on each side of the interface, and the same atoms of each slab alone, for up to three pairs of endings. The values are those of the pair with the highest work of separation less the cost of its two cuts, which is the potential's less what the bare slabs gain in DFT. Band edges are those of the unstrained bulk crystals in HSE06, plus any spin–orbit shift from r²SCAN in VASP, lined up by the atoms' potentials in each slab's middle, and followed to the interface along any field there.", "check_against_measurements": {"summary": "The valence offsets were compared with published measurements on 103 pairs, whatever face was measured, and the conduction offsets on 40, many of them derived from measured gaps. They were 0.91 and 0.93 eV off (root mean square). Half of the valence offsets were within 0.38 eV, but 19 missed by over 1 eV, and the worst by 3.9 eV. Sorted afterwards, those with a face that is said to be made neutral by a partly filled plane, or with a warning of a field, did no better than predicting no change, and those with a gap of over 6 eV were about 1.2 eV off. The work and the dipole are unchecked. About a fifth of the library was added after this comparison: most of its magnets, ordered alloys and semimetals, every crystal of over 24 atoms, and those with Pr, Nd or a noble gas.", "properties": {"valence offset": {"bar": "missed, with a mean error in a change of 0.92 eV, against a bar of 0.35 and 1.76 for predicting no change", "least_change_taken_as_resolved": "0.95 eV"}, "conduction offset": {"bar": "missed, with a mean error in a change of 0.70 eV, against a bar of 0.35 and 1.42 for predicting no change", "least_change_taken_as_resolved": "0.95 eV"}}}, "known_limit": "Our DFT code often warns that a k-mesh, which is shifted off Γ, lacks the crystal's symmetry. For 107 bulk crystals with that warning, the HSE06 gaps were within 0.1 eV of VASP's. Its effect on the slabs is untested.", "warnings": ["Only those faces of MgB₇ that have small cells were tried, so it may have one of lower energy.", "Nothing tests how far the two crystals would react in time, or whether this interface could be grown. Other faces, endings or oxygen contents can give very different values."], "caution": "Some of these results are doubtful; see the notes after them.", "substrate": {"formula": "YPO4", "space_group": "I4_1/amd", "lattice_lengths_A": [6.861, 6.861, 6.022], "face": "(100)", "cells_in_the_ending": 1, "outer_planes_before_relaxing": "O₂, Y₂P₂O₄ at 1.2 Å, O₂ at 2.4 Å", "on_the_relaxed_bare_face": "each element's outermost atom lies at a depth of 0.0 Å for O, 1.1 Å for P and 1.2 Å for Y", "hse06_gap_eV": 7.87, "r2scan_rvv10_gap_without_spin_orbit_coupling_eV": 6.61, "spin_orbit_coupling_included": true, "bare_ionisation_energy_eV": 8.81, "bare_electron_affinity_eV": 0.94}, "film": {"formula": "MgB7", "space_group": "Imma", "lattice_lengths_A": [5.954, 10.416, 8.092], "face": "(011)", "cells_in_the_ending": 1, "outer_planes_before_relaxing": "MgB₅, B₄ at 1.1 Å, B at 1.3 Å, B at 2.0 Å", "on_the_relaxed_bare_face": "each element's outermost atom lies at a depth of 0.0 Å for B and 0.1 Å for Mg", "note": "The lattice lengths are the unstrained crystal's, and the bare levels the strained film's.", "hse06_gap_eV": 2.15, "r2scan_rvv10_gap_without_spin_orbit_coupling_eV": 1.67, "spin_orbit_coupling_included": false, "bare_ionisation_energy_eV": 6.06, "bare_electron_affinity_eV": 3.91}, "fit": "2 cells of MgB₇(011) on 2 of YPO₄(100), with [100] along [001], in 82.6 Å² and 336 atoms; the film is strained by +4.0% and +1.1% in the plane and −1.1% along its normal", "values": {"valence_offset_eV": 3.63, "conduction_offset_eV": -2.09, "work_of_separation_J_per_m2": 1.2, "shortest_distance_across_A": 1.56, "interface_dipole_eV": 0.88, "alignment": "straddling (type I), with the lower conduction edge in MgB₇ and the higher valence edge in MgB₇"}, "standard_errors": {}, "definitions": {"valence_offset_eV": "The film's valence edge less the substrate's.", "conduction_offset_eV": "The film's conduction edge less the substrate's.", "work_of_separation_J_per_m2": "The energy to part the interface into two relaxed slabs, with the film still strained.", "shortest_distance_across_A": "The shortest distance between an atom of the substrate and one of the film.", "interface_dipole_eV": "How far joining raises the film's levels against the substrate's, from where a common vacuum level puts them."}, "search": ["the learned potential PET-MAD, with D3's dispersion, relaxed 32 placings, and has a work of separation of 1.30 J/m² for this one", "YPO₄ ends, before relaxing and in one cell of its face, in O₂, Y₂P₂O₄ at 1.2 Å, O₂ at 2.4 Å", "MgB₇ ends, before relaxing and in one cell of its face, in MgB₅, B₄ at 1.1 Å, B at 1.3 Å, B at 2.0 Å"], "other_endings": [], "bonding": "shortest distance across 1.56 Å (B–O, the film's atom first); contacts within 1.17 times their covalent radii and 0.7 Å of both atoms' shortest: B–O 2.4 per nm² at 1.56–1.60 Å, Mg–O 2.4 per nm² at 1.97–2.04 Å, B–Y 3.6 per nm² at 2.71–3.00 Å", "structure": {"cell_A": [[6.022, 0.0, 0.0], [0.0, 13.722, 0.0], [0.0, 0.0, 51.84]], "symbols": "O O Y Y P P O O O O O O O O Y Y P P O O O O O O O O Y Y P P O O O O O O O O Y Y P P O O O O O O O O Y Y P P O O O O O O O O Y Y P P O O O O O O O O Y Y P P O O O O O O O O Y Y P P O O O O O O O O Y Y P P O O O O O O O O Y Y P P O O O O O O O O Y Y P P O O O O O O O O Y Y P P O O O O O O B B Mg B B B B B B B B B B B B Mg Mg B B B B B B B B B B B B Mg B B B B Mg B B B B B B B B B B B B Mg Mg B B B B B B B B B B B B Mg B B B B Mg B B B B B B B B B B B B Mg Mg B B B B B B B B B B B B Mg B B B B Mg B B B B B B B B B B B B Mg Mg B B B B B B B B B B B B Mg B B B B Mg B B B B B B B B B B B B Mg Mg B B B B B B B B B B B B Mg B B B B Mg B B B B B B B B B B B B Mg Mg B B B B B B B B B B B B Mg B B", "substrate_atoms": 144, "positions_from_the_learned_potential_A": [[5.03, 3.43, 6.62], [5.51, 13.72, 6.62], [1.41, 13.72, 7.86], [3.1, 3.43, 7.86], [0.02, 3.43, 7.74], [4.5, 13.72, 7.74], [1.02, 2.24, 7.73], [3.49, 1.19, 7.73], [1.02, 4.62, 7.73], [3.49, 5.67, 7.73], [5.39, 13.72, 9.03], [5.15, 3.43, 9.03], [2.03, 13.72, 10.05], [2.48, 3.43, 10.05], [4.53, 3.43, 11.24], [6.0, 0.0, 11.24], [3.0, 13.72, 11.25], [1.51, 3.43, 11.25], [3.96, 5.66, 11.25], [0.56, 4.64, 11.25], [3.96, 1.21, 11.25], [0.56, 2.23, 11.25], [2.46, 3.43, 12.46], [2.05, 0.0, 12.46], [5.07, 3.43, 13.48], [5.47, 0.0, 13.48], [1.51, 6.86, 14.68], [3.01, 3.43, 14.68], [0.0, 3.43, 14.68], [4.52, 0.0, 14.68], [0.96, 2.23, 14.68], [3.56, 1.2, 14.68], [0.96, 4.63, 14.68], [3.56, 5.66, 14.68], [5.47, 0.0, 15.89], [5.07, 3.43, 15.89], [2.05, 0.0, 16.91], [2.46, 3.43, 16.91], [4.52, 3.43, 18.12], [0.0, 0.0, 18.12], [3.01, 0.0, 18.12], [1.51, 3.43, 18.12], [3.97, 5.66, 18.12], [0.55, 4.63, 18.12], [3.97, 1.2, 18.12], [0.55, 2.23, 18.12], [2.46, 3.43, 19.32], [2.05, 0.0, 19.32], [5.07, 3.43, 20.34], [5.47, 0.0, 20.34], [1.52, 6.86, 21.53], [3.02, 3.44, 21.48], [0.0, 3.43, 21.54], [4.55, 0.0, 21.58], [0.96, 2.23, 21.56], [3.58, 1.2, 21.6], [0.95, 4.64, 21.54], [3.58, 5.67, 21.6], [5.51, 13.72, 22.78], [5.06, 3.44, 22.75], [2.1, 13.7, 23.87], [2.44, 3.49, 23.71], [4.47, 3.43, 24.9], [0.08, 0.0, 25.13], [3.12, 13.71, 24.99], [1.46, 3.45, 24.88], [4.03, 5.66, 24.86], [0.48, 4.64, 25.01], [4.04, 1.21, 24.99], [0.52, 2.25, 24.86], [2.41, 3.49, 26.09], [2.19, 13.71, 26.25], [5.03, 10.29, 6.62], [5.51, 6.86, 6.62], [1.41, 6.86, 7.86], [3.1, 10.29, 7.86], [0.02, 10.29, 7.74], [4.5, 6.86, 7.74], [1.02, 9.11, 7.73], [3.49, 8.05, 7.73], [1.02, 11.48, 7.73], [3.49, 12.54, 7.73], [5.39, 6.86, 9.03], [5.15, 10.29, 9.03], [2.03, 6.86, 10.05], [2.48, 10.29, 10.05], [4.53, 10.29, 11.24], [6.0, 6.86, 11.24], [3.0, 6.86, 11.25], [1.51, 10.29, 11.25], [3.96, 12.52, 11.25], [0.56, 11.5, 11.25], [3.96, 8.07, 11.25], [0.56, 9.09, 11.25], [2.46, 10.29, 12.46], [2.05, 6.86, 12.46], [5.07, 10.29, 13.48], [5.47, 6.86, 13.48], [1.51, 13.72, 14.68], [3.01, 10.29, 14.68], [0.0, 10.29, 14.68], [4.52, 6.86, 14.68], [0.96, 9.09, 14.68], [3.56, 8.06, 14.68], [0.96, 11.5, 14.68], [3.56, 12.52, 14.68], [5.47, 6.86, 15.89], [5.07, 10.29, 15.89], [2.05, 6.86, 16.91], [2.46, 10.29, 16.91], [4.52, 10.29, 18.12], [0.0, 6.86, 18.12], [3.01, 6.86, 18.12], [1.51, 10.29, 18.12], [3.97, 12.52, 18.12], [0.55, 11.5, 18.12], [3.97, 8.06, 18.12], [0.55, 9.09, 18.12], [2.46, 10.29, 19.32], [2.05, 6.86, 19.32], [5.07, 10.29, 20.34], [5.47, 6.86, 20.34], [1.52, 0.01, 21.54], [3.03, 10.29, 21.48], [0.03, 10.29, 21.51], [4.55, 6.87, 21.57], [0.98, 9.09, 21.52], [3.58, 8.06, 21.6], [0.98, 11.5, 21.53], [3.58, 12.52, 21.6], [5.52, 6.88, 22.77], [5.1, 10.29, 22.72], [2.01, 6.86, 23.85], [2.48, 10.27, 23.71], [4.57, 10.27, 24.82], [0.03, 6.89, 25.12], [3.09, 6.85, 24.93], [1.56, 10.32, 24.94], [4.08, 12.51, 25.02], [0.56, 11.49, 24.92], [4.02, 8.07, 24.87], [0.61, 9.11, 25.04], [2.59, 10.42, 26.07], [2.23, 6.85, 26.24], [4.76, 7.31, 45.22], [3.04, 7.31, 45.22], [3.9, 5.06, 45.05], [2.51, 9.09, 45.2], [5.28, 9.09, 45.2], [0.89, 3.28, 44.97], [0.89, 9.16, 44.72], [3.9, 8.51, 44.33], [1.81, 6.43, 44.28], [5.99, 6.43, 44.28], [0.89, 4.83, 44.08], [0.89, 7.7, 43.44], [2.35, 5.28, 43.02], [5.45, 5.28, 43.02], [3.9, 4.47, 42.88], [5.37, 2.75, 42.92], [2.42, 2.75, 42.92], [3.9, 7.97, 42.58], [5.43, 7.04, 42.61], [2.37, 7.04, 42.6], [0.89, 4.54, 42.24], [0.89, 7.44, 41.61], [5.98, 5.83, 41.36], [1.82, 5.83, 41.36], [3.9, 3.73, 41.31], [0.89, 2.9, 41.32], [0.89, 8.88, 40.58], [5.38, 3.12, 40.46], [2.42, 3.11, 40.46], [3.89, 7.57, 40.37], [2.97, 4.89, 40.31], [4.83, 4.89, 40.31], [1.82, 9.04, 39.05], [5.98, 9.04, 39.05], [0.88, 6.35, 38.98], [2.42, 3.95, 38.89], [5.38, 3.96, 38.89], [3.9, 5.05, 38.77], [0.89, 4.17, 38.06], [3.9, 3.33, 38.03], [4.84, 8.11, 37.97], [2.96, 8.12, 37.97], [3.9, 6.53, 37.75], [3.9, 9.4, 37.1], [5.39, 6.93, 36.74], [2.41, 6.93, 36.74], [0.89, 5.99, 36.7], [2.39, 4.38, 36.51], [5.41, 4.38, 36.52], [3.9, 2.77, 36.33], [2.41, 8.7, 36.29], [5.39, 8.7, 36.29], [3.9, 6.22, 35.93], [3.9, 9.1, 35.28], [2.96, 7.51, 35.07], [4.84, 7.51, 35.06], [0.89, 5.44, 35.01], [3.9, 4.59, 34.97], [0.89, 3.72, 34.27], [2.37, 4.81, 34.14], [5.43, 4.81, 34.14], [0.88, 9.27, 34.05], [5.98, 6.59, 33.99], [1.82, 6.59, 33.99], [1.82, 3.88, 32.73], [5.98, 3.87, 32.73], [3.89, 8.05, 32.66], [5.43, 5.65, 32.58], [2.37, 5.65, 32.58], [0.89, 6.75, 32.45], [3.9, 5.81, 31.75], [0.89, 5.02, 31.71], [4.86, 2.94, 31.67], [2.98, 2.95, 31.69], [0.87, 8.2, 31.45], [3.92, 4.23, 30.81], [2.35, 8.61, 30.46], [5.42, 8.61, 30.42], [3.88, 7.71, 30.37], [5.39, 6.01, 30.12], [2.38, 6.05, 30.17], [0.9, 4.41, 30.02], [2.46, 3.53, 30.05], [5.4, 3.51, 29.98], [0.88, 7.89, 29.63], [3.94, 3.91, 28.98], [5.99, 9.16, 28.76], [1.79, 9.17, 28.83], [3.89, 7.04, 28.65], [0.9, 6.32, 28.55], [3.96, 5.43, 28.03], [5.32, 6.5, 27.79], [2.47, 6.47, 27.74], [1.68, 4.08, 27.84], [3.15, 8.42, 28.08], [4.85, 8.23, 27.83], [1.75, 0.44, 45.22], [0.03, 0.44, 45.22], [0.89, 11.92, 45.05], [5.53, 2.23, 45.2], [2.27, 2.23, 45.2], [3.9, 10.14, 44.97], [3.9, 2.3, 44.72], [0.89, 1.65, 44.33], [4.82, 13.29, 44.28], [2.98, 13.29, 44.28], [3.9, 11.69, 44.08], [3.9, 0.83, 43.44], [5.36, 12.14, 43.02], [2.44, 12.14, 43.02], [0.89, 11.33, 42.88], [2.36, 9.61, 42.92], [5.44, 9.61, 42.92], [0.89, 1.11, 42.58], [2.42, 0.18, 42.61], [5.38, 0.18, 42.6], [3.9, 11.4, 42.24], [3.9, 0.58, 41.61], [2.96, 12.7, 41.36], [4.83, 12.7, 41.36], [0.89, 10.59, 41.31], [3.9, 9.76, 41.32], [3.9, 2.02, 40.58], [2.37, 9.98, 40.46], [5.43, 9.98, 40.46], [0.88, 0.71, 40.37], [5.98, 11.75, 40.31], [1.82, 11.75, 40.31], [4.83, 2.18, 39.05], [2.97, 2.18, 39.05], [3.89, 13.21, 38.98], [5.43, 10.81, 38.89], [2.37, 10.82, 38.89], [0.89, 11.91, 38.77], [3.9, 11.03, 38.06], [0.89, 10.19, 38.03], [1.83, 1.25, 37.97], [5.97, 1.25, 37.97], [0.89, 13.39, 37.75], [0.89, 2.54, 37.1], [2.37, 0.07, 36.74], [5.42, 0.07, 36.74], [3.9, 12.86, 36.7], [5.4, 11.24, 36.51], [2.39, 11.24, 36.52], [0.89, 9.63, 36.33], [5.42, 1.84, 36.29], [2.38, 1.84, 36.29], [0.89, 13.08, 35.93], [0.89, 2.24, 35.28], [5.97, 0.65, 35.07], [1.83, 0.65, 35.06], [3.9, 12.3, 35.01], [0.89, 11.45, 34.97], [3.9, 10.58, 34.27], [5.38, 11.67, 34.14], [2.42, 11.67, 34.14], [3.89, 2.41, 34.05], [2.97, 13.45, 33.99], [4.83, 13.45, 33.99], [4.83, 10.74, 32.73], [2.97, 10.74, 32.73], [0.88, 1.18, 32.66], [2.42, 12.51, 32.58], [5.38, 12.51, 32.58], [3.9, 13.61, 32.45], [0.89, 12.68, 31.75], [3.9, 11.88, 31.71], [1.81, 9.8, 31.69], [5.95, 9.8, 31.67], [3.92, 1.35, 31.45], [0.86, 11.09, 30.8], [5.39, 1.75, 30.43], [2.44, 1.76, 30.46], [0.91, 0.84, 30.4], [2.43, 12.93, 30.19], [5.41, 12.87, 30.12], [3.88, 11.25, 30.03], [5.41, 10.36, 29.97], [2.33, 10.38, 30.05], [3.92, 1.04, 29.64], [0.84, 10.77, 28.98], [3.01, 2.32, 28.84], [4.83, 2.32, 28.77], [0.9, 0.19, 28.7], [3.9, 13.24, 28.52], [0.79, 12.32, 28.06], [2.31, 13.4, 27.76], [5.51, 13.41, 27.8], [3.0, 11.05, 27.87], [5.99, 1.4, 27.84], [1.66, 1.54, 28.09]], "relaxed_positions_A": [[5.03, 3.43, 6.62], [5.51, 13.72, 6.62], [1.41, 13.72, 7.86], [3.1, 3.43, 7.86], [0.02, 3.43, 7.74], [4.5, 13.72, 7.74], [1.02, 2.24, 7.73], [3.49, 1.19, 7.73], [1.02, 4.62, 7.73], [3.49, 5.67, 7.73], [5.39, 13.72, 9.03], [5.15, 3.43, 9.03], [2.03, 13.72, 10.05], [2.48, 3.43, 10.05], [4.53, 3.43, 11.24], [6.0, 0.0, 11.24], [3.0, 13.72, 11.25], [1.51, 3.43, 11.25], [3.96, 5.66, 11.25], [0.56, 4.64, 11.25], [3.96, 1.21, 11.25], [0.56, 2.23, 11.25], [2.46, 3.43, 12.46], [2.05, 0.0, 12.46], [5.07, 3.43, 13.48], [5.47, 0.0, 13.48], [1.51, 6.86, 14.68], [3.01, 3.43, 14.68], [0.0, 3.43, 14.68], [4.52, 0.0, 14.68], [0.96, 2.23, 14.68], [3.56, 1.2, 14.68], [0.96, 4.63, 14.68], [3.56, 5.66, 14.68], [5.47, 0.0, 15.89], [5.07, 3.43, 15.89], [2.05, 0.0, 16.91], [2.46, 3.43, 16.91], [4.52, 3.43, 18.12], [0.0, 0.0, 18.12], [3.01, 0.0, 18.12], [1.51, 3.43, 18.12], [3.97, 5.66, 18.12], [0.55, 4.63, 18.12], [3.97, 1.2, 18.12], [0.55, 2.23, 18.12], [2.46, 3.43, 19.32], [2.05, 0.0, 19.32], [5.07, 3.43, 20.34], [5.47, 0.0, 20.34], [1.52, 6.85, 21.55], [3.02, 3.42, 21.52], [-0.01, 3.43, 21.56], [4.53, -0.0, 21.57], [0.96, 2.23, 21.55], [3.56, 1.19, 21.56], [0.95, 4.64, 21.56], [3.57, 5.66, 21.59], [5.49, 13.72, 22.77], [5.04, 3.43, 22.75], [2.07, 13.69, 23.82], [2.48, 3.44, 23.71], [4.46, 3.39, 25.0], [0.06, -0.01, 25.2], [3.09, 13.68, 24.97], [1.46, 3.42, 24.85], [4.02, 5.62, 24.78], [0.47, 4.61, 24.89], [4.0, 1.19, 24.98], [0.51, 2.22, 24.79], [2.34, 3.5, 26.1], [2.16, 13.64, 26.2], [5.03, 10.29, 6.62], [5.51, 6.86, 6.62], [1.41, 6.86, 7.86], [3.1, 10.29, 7.86], [0.02, 10.29, 7.74], [4.5, 6.86, 7.74], [1.02, 9.11, 7.73], [3.49, 8.05, 7.73], [1.02, 11.48, 7.73], [3.49, 12.54, 7.73], [5.39, 6.86, 9.03], [5.15, 10.29, 9.03], [2.03, 6.86, 10.05], [2.48, 10.29, 10.05], [4.53, 10.29, 11.24], [6.0, 6.86, 11.24], [3.0, 6.86, 11.25], [1.51, 10.29, 11.25], [3.96, 12.52, 11.25], [0.56, 11.5, 11.25], [3.96, 8.07, 11.25], [0.56, 9.09, 11.25], [2.46, 10.29, 12.46], [2.05, 6.86, 12.46], [5.07, 10.29, 13.48], [5.47, 6.86, 13.48], [1.51, 13.72, 14.68], [3.01, 10.29, 14.68], [0.0, 10.29, 14.68], [4.52, 6.86, 14.68], [0.96, 9.09, 14.68], [3.56, 8.06, 14.68], [0.96, 11.5, 14.68], [3.56, 12.52, 14.68], [5.47, 6.86, 15.89], [5.07, 10.29, 15.89], [2.05, 6.86, 16.91], [2.46, 10.29, 16.91], [4.52, 10.29, 18.12], [0.0, 6.86, 18.12], [3.01, 6.86, 18.12], [1.51, 10.29, 18.12], [3.97, 12.52, 18.12], [0.55, 11.5, 18.12], [3.97, 8.06, 18.12], [0.55, 9.09, 18.12], [2.46, 10.29, 19.32], [2.05, 6.86, 19.32], [5.07, 10.29, 20.34], [5.47, 6.86, 20.34], [1.5, 0.0, 21.58], [3.02, 10.29, 21.53], [0.02, 10.28, 21.53], [4.53, 6.87, 21.57], [0.97, 9.07, 21.51], [3.56, 8.07, 21.56], [0.97, 11.48, 21.56], [3.57, 12.51, 21.57], [5.51, 6.9, 22.77], [5.08, 10.23, 22.74], [2.05, 6.93, 23.83], [2.49, 10.15, 23.75], [4.58, 10.27, 24.89], [0.04, 6.81, 25.06], [3.08, 6.81, 24.94], [1.56, 10.27, 24.98], [4.06, 12.49, 24.94], [0.59, 11.45, 24.88], [4.03, 8.02, 25.08], [0.6, 9.07, 25.15], [2.6, 10.39, 26.11], [2.14, 6.66, 26.18], [4.62, 7.19, 45.28], [2.9, 7.19, 45.27], [3.76, 4.94, 45.11], [2.37, 8.97, 45.25], [5.14, 8.97, 45.25], [0.75, 3.16, 45.03], [0.75, 9.04, 44.78], [3.76, 8.39, 44.38], [1.67, 6.31, 44.33], [5.85, 6.31, 44.34], [0.75, 4.71, 44.14], [0.75, 7.58, 43.5], [2.21, 5.16, 43.08], [5.31, 5.16, 43.08], [3.76, 4.35, 42.93], [5.23, 2.63, 42.98], [2.28, 2.63, 42.98], [3.76, 7.86, 42.64], [5.29, 6.92, 42.66], [2.23, 6.92, 42.66], [0.75, 4.42, 42.29], [0.75, 7.32, 41.66], [5.83, 5.72, 41.41], [1.68, 5.72, 41.41], [3.76, 3.61, 41.36], [0.75, 2.78, 41.38], [0.75, 8.76, 40.64], [5.24, 3.0, 40.51], [2.28, 3.0, 40.51], [3.75, 7.45, 40.42], [2.83, 4.77, 40.36], [4.69, 4.78, 40.36], [1.68, 8.92, 39.1], [5.84, 8.92, 39.1], [0.74, 6.23, 39.03], [2.28, 3.84, 38.95], [5.24, 3.84, 38.95], [3.76, 4.93, 38.82], [0.75, 4.05, 38.12], [3.76, 3.21, 38.08], [4.7, 8.0, 38.02], [2.82, 8.0, 38.02], [3.76, 6.41, 37.8], [3.76, 9.29, 37.15], [5.24, 6.81, 36.8], [2.27, 6.81, 36.8], [0.75, 5.88, 36.75], [2.25, 4.26, 36.57], [5.26, 4.27, 36.57], [3.76, 2.65, 36.39], [2.27, 8.58, 36.35], [5.25, 8.58, 36.35], [3.76, 6.11, 35.99], [3.76, 8.98, 35.34], [2.82, 7.39, 35.12], [4.7, 7.39, 35.12], [0.75, 5.32, 35.06], [3.76, 4.48, 35.03], [0.75, 3.6, 34.32], [2.23, 4.69, 34.2], [5.29, 4.69, 34.19], [0.74, 9.15, 34.1], [5.84, 6.47, 34.04], [1.68, 6.47, 34.04], [1.68, 3.76, 32.78], [5.84, 3.76, 32.78], [3.75, 7.93, 32.72], [5.29, 5.53, 32.63], [2.23, 5.53, 32.63], [0.75, 6.63, 32.5], [3.76, 5.56, 31.82], [0.75, 4.91, 31.76], [4.72, 2.81, 31.71], [2.83, 2.82, 31.73], [0.73, 8.08, 31.48], [3.78, 4.07, 30.84], [2.19, 8.52, 30.45], [5.29, 8.53, 30.44], [3.74, 7.74, 30.16], [5.27, 5.91, 30.19], [2.27, 5.93, 30.18], [0.76, 4.23, 30.13], [2.31, 3.38, 30.09], [5.26, 3.36, 30.03], [0.73, 7.81, 29.66], [3.78, 3.75, 29.02], [5.88, 9.13, 28.84], [1.6, 9.11, 28.87], [3.83, 6.9, 28.45], [0.78, 6.29, 28.53], [3.85, 5.22, 28.01], [5.25, 6.08, 27.86], [2.35, 6.42, 27.71], [1.43, 3.89, 27.88], [2.92, 8.3, 28.2], [4.54, 8.4, 28.15], [1.61, 0.33, 45.28], [-0.11, 0.33, 45.27], [0.75, 11.8, 45.11], [5.38, 2.11, 45.25], [2.13, 2.11, 45.25], [3.76, 10.02, 45.03], [3.76, 2.18, 44.78], [0.75, 1.53, 44.38], [4.68, 13.17, 44.33], [2.84, 13.17, 44.34], [3.76, 11.57, 44.14], [3.76, 0.72, 43.5], [5.22, 12.02, 43.08], [2.3, 12.02, 43.08], [0.75, 11.21, 42.93], [2.22, 9.49, 42.98], [5.29, 9.49, 42.98], [0.75, 0.99, 42.64], [2.28, 0.06, 42.66], [5.24, 0.06, 42.66], [3.76, 11.28, 42.29], [3.76, 0.46, 41.66], [2.82, 12.58, 41.41], [4.69, 12.58, 41.41], [0.75, 10.47, 41.36], [3.76, 9.65, 41.38], [3.76, 1.9, 40.64], [2.23, 9.86, 40.51], [5.29, 9.86, 40.51], [0.74, 0.59, 40.42], [5.84, 11.63, 40.36], [1.68, 11.64, 40.36], [4.69, 2.06, 39.1], [2.83, 2.06, 39.1], [3.75, 13.09, 39.03], [5.29, 10.7, 38.95], [2.23, 10.7, 38.95], [0.75, 11.79, 38.82], [3.76, 10.91, 38.12], [0.75, 10.07, 38.08], [1.69, 1.13, 38.02], [5.83, 1.14, 38.02], [0.75, 13.27, 37.8], [0.75, 2.42, 37.15], [2.23, -0.05, 36.8], [5.28, -0.05, 36.8], [3.76, 12.74, 36.75], [5.26, 11.12, 36.57], [2.25, 11.13, 36.57], [0.75, 9.52, 36.39], [5.28, 1.72, 36.35], [2.24, 1.72, 36.35], [0.75, 12.97, 35.99], [0.75, 2.12, 35.34], [5.83, 0.53, 35.12], [1.69, 0.53, 35.12], [3.76, 12.18, 35.06], [0.75, 11.34, 35.03], [3.76, 10.46, 34.32], [5.24, 11.55, 34.2], [2.28, 11.55, 34.19], [3.75, 2.29, 34.1], [2.83, 13.33, 34.04], [4.69, 13.33, 34.04], [4.69, 10.62, 32.78], [2.83, 10.62, 32.78], [0.74, 1.07, 32.72], [2.28, 12.39, 32.63], [5.24, 12.4, 32.63], [3.76, 13.49, 32.5], [0.74, 12.56, 31.78], [3.76, 11.78, 31.76], [1.67, 9.68, 31.73], [5.81, 9.68, 31.72], [3.77, 1.22, 31.5], [0.73, 11.0, 30.88], [5.25, 1.6, 30.48], [2.29, 1.61, 30.51], [0.76, 0.7, 30.45], [2.29, 12.83, 30.22], [5.28, 12.75, 30.1], [3.74, 11.12, 30.13], [5.28, 10.29, 30.06], [2.18, 10.29, 30.1], [3.77, 0.93, 29.68], [0.7, 10.72, 29.04], [2.85, 2.19, 28.86], [4.7, 2.18, 28.8], [0.74, 0.17, 28.69], [3.76, 13.22, 28.52], [0.7, 12.24, 28.03], [2.16, 13.27, 27.76], [5.36, 13.31, 27.78], [2.95, 10.97, 27.96], [5.85, 1.36, 27.75], [1.49, 1.49, 28.02]], "largest_force_eV_per_A": 0.067}, "notes_on_the_results": {"warnings": ["Alone, the slab of MgB₇ has states deep in its gap, as a face that isn't fully reconstructed does. Its bare levels, the dipole and the work may therefore be far from a real surface's, and so may the line-up where the crystals hardly bond.", "The joined cell has next to no gap in r²SCAN, so the offsets depend on how the states there are filled."]}, "run_times": ["structure search with the learned potential PET-MAD and D3 (336 atoms): 1,513 s on 16 vCPUs (AMD EPYC).", "r²SCAN+rVV10 potentials and edges of a bulk crystal in our DFT code, 2 runs (12 to 32 atoms): 11 to 15 s each on 16 vCPUs (Intel Xeon).", "HSE06 band edges of a bulk crystal in our DFT code, 2 runs (12 to 32 atoms): 9 to 22 s each on 16 vCPUs (AMD EPYC, Intel Xeon).", "r²SCAN+rVV10 relaxation of a slab in our DFT code, 5 runs (144 to 336 atoms): 356 to 3,701 s each on 16 vCPUs (Intel Xeon).", "r²SCAN+rVV10 single point of a slab in our DFT code, 3 runs (144 to 336 atoms): 75 to 319 s each on 16 vCPUs (AMD EPYC)."]}